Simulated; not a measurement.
{"series": "Single impacts of an atom at 25 eV on bare Si(100), with buckled dimers (p(2×2)), after adding 10.2 Cl per nm², along the normal, aimed at a point 0.1 Å from the highest Si atom", "what_changes": "the projectile", "about": "These values are gathered from the members' own records, and the series may have further members that aren't given here. A pair of members is compared in the methods that have both. The methods disagree on it if two put it in opposite orders, each by more than any stated margin, and it's otherwise too close to tell if one is within that margin. Signs are counted likewise. A percentage is null where the mean size is within the margin. Agreement between methods doesn't show that they're right.", "quantities": [{"quantity": "the share of its energy that the projectile takes away, in %", "methods_and_checks": ["Each value is from one trajectory of a neutral atom into a slab at rest, by Born–Oppenheimer dynamics in VASP in the functional that is named. It hasn't been checked against measurements. The periodic cells are small, which can change what leaves and the damage. Such cells were tested against much larger ones with Ar, on a learned potential. Where either cell lost an atom off its top, both lost as many in about 70%. The counts of broken bonds differed by 28% of their mean. Bonds are judged by distance."], "members": [{"member": "H", "note": "In r²SCAN: The H is reflected, and keeps 22.01 eV (88.1% of its energy). Nothing else leaves within 77 fs. No bond is left broken or new. Its own record lists a doubt.", "r²SCAN": 88.1}, {"member": "Ar", "note": "In r²SCAN: The Ar is reflected, and keeps 1.42 eV (5.7% of its energy). Knocked off the top: SiCl₂. Once relaxed, atoms of the slab that have moved by over 1 Å: 1 Cl (it began 0.6 Å above the host's top). The furthest move is 1.93 Å. Bonds between its remaining atoms that are broken: none. New ones: 1 Si–Cl (2.05 Å).", "r²SCAN": 5.7}, {"member": "Kr", "note": "In r²SCAN: The Kr is reflected, and keeps 0.90 eV (3.6% of its energy). Knocked off the top: SiCl₂. Once relaxed, atoms of the slab that have moved by over 1 Å: 1 Si and 5 Cl (the deepest began 2.3 Å beneath the host's top), of which 1 took a like atom's place. The furthest move is 3.00 Å. Bonds between its remaining atoms that are broken: 2 Si–Si and 1 Si–Cl. New ones: 3 Si–Cl and 1 Si–Si (2.05 to 2.44 Å). Its own record lists a doubt.", "r²SCAN": 3.6}, {"member": "Xe", "note": "In r²SCAN: The Xe is reflected, and keeps 1.44 eV (5.7% of its energy). Nothing else leaves within 589 fs. Once relaxed, atoms of the slab that have moved by over 1 Å: 1 Si and 5 Cl (the deepest began 2.4 Å beneath the host's top). The furthest move is 3.00 Å. Bonds between its remaining atoms that are broken: 2 Si–Cl and 1 Si–Si. New ones: 3 Si–Cl and 1 Si–Si (2.01 to 2.42 Å).", "r²SCAN": 5.7}]}, {"quantity": "the projectile's greatest depth beneath the host's highest atom, in Å", "methods_and_checks": ["Each value is from one trajectory of a neutral atom into a slab at rest, by Born–Oppenheimer dynamics in VASP in the functional that is named. It hasn't been checked against measurements."], "members": [{"member": "H", "note": "Its own record lists a doubt.", "r²SCAN": -0.67}, {"member": "Ar", "r²SCAN": -1.32}, {"member": "Kr", "note": "Its own record lists a doubt.", "r²SCAN": -1.2}, {"member": "Xe", "r²SCAN": -0.62}]}, {"quantity": "the greatest kinetic energy of any of the slab's atoms, in eV", "methods_and_checks": ["Each value is from one trajectory of a neutral atom into a slab at rest, by Born–Oppenheimer dynamics in VASP in the functional that is named. It hasn't been checked against measurements."], "members": [{"member": "H", "note": "Its own record lists a doubt.", "r²SCAN": 2.86}, {"member": "Ar", "r²SCAN": 5.01}, {"member": "Kr", "note": "Its own record lists a doubt.", "r²SCAN": 3.51}, {"member": "Xe", "r²SCAN": 3.46}]}, {"quantity": "the potential energy at the step with the greatest force on the projectile, in eV", "methods_and_checks": ["Single points in VASP on structures from one r²SCAN trajectory for each member, counted from the slab at rest and the projectile far away. All the methods share those structures, and what an impact leaves is partly chance, so their agreement doesn't make a jump between members a trend. No such energy has been checked against a measurement."], "members": [{"member": "H", "note": "Its own record lists a doubt.", "r²SCAN": 23.39, "r²SCAN+rVV10": 23.38, "PBEsol": 23.22, "RPBE": 23.59}, {"member": "Ar", "r²SCAN": 15.33, "r²SCAN+rVV10": 15.19, "PBEsol": 14.39, "RPBE": 15.73}, {"member": "Kr", "note": "Its own record lists a doubt.", "r²SCAN": 12.06, "r²SCAN+rVV10": 11.89, "PBEsol": 11.13, "RPBE": 12.43}, {"member": "Xe", "r²SCAN": 9.96, "r²SCAN+rVV10": 9.75, "PBEsol": 8.95, "RPBE": 10.23}], "agreement": {"margin": 0.2, "all methods": {"on_each_member's_sign": {"agree": 4, "disagree": 0}, "on_each_pair's_order": {"agree": 6, "disagree": 0}}, "r²SCAN+rVV10 against r²SCAN": {"on_each_member's_sign": {"agree": 4, "disagree": 0}, "on_each_pair's_order": {"agree": 6, "disagree": 0}, "mean_difference": -0.133, "mean_absolute_difference_as_percent_of_the_mean_size": 0.9, "mean_absolute_difference_in_changes_between_members_as_percent_of_their_mean_size": 1.4}, "PBEsol against r²SCAN": {"on_each_member's_sign": {"agree": 4, "disagree": 0}, "on_each_pair's_order": {"agree": 6, "disagree": 0}, "mean_difference": -0.763, "mean_absolute_difference_as_percent_of_the_mean_size": 5.0, "mean_absolute_difference_in_changes_between_members_as_percent_of_their_mean_size": 5.8}, "RPBE against r²SCAN": {"on_each_member's_sign": {"agree": 4, "disagree": 0}, "on_each_pair's_order": {"agree": 6, "disagree": 0}, "mean_difference": 0.31, "mean_absolute_difference_as_percent_of_the_mean_size": 2.0, "mean_absolute_difference_in_changes_between_members_as_percent_of_their_mean_size": 1.6}}}, {"quantity": "the lasting energy of the relaxed slab and of all that left it, in eV", "methods_and_checks": ["Single points in VASP on structures from one r²SCAN trajectory for each member, counted from the slab at rest and the projectile far away. All the methods share those structures, and what an impact leaves is partly chance, so their agreement doesn't make a jump between members a trend. No such energy has been checked against a measurement. The periodic cells are small, which can change what leaves and the damage. Such cells were tested against much larger ones with Ar, on a learned potential. Where either cell lost an atom off its top, both lost as many in about 70%. The counts of broken bonds differed by 28% of their mean. Bonds are judged by distance."], "members": [{"member": "H", "note": "No bond is left broken or new. Its own record lists a doubt."}, {"member": "Ar", "note": "One k-point couples the damage to its periodic images, so each method's value includes +0.02 eV, by which a shifted 2×2 mesh changes r²SCAN's on the same structures.", "r²SCAN": 1.65, "r²SCAN+rVV10": 1.93, "PBEsol": 1.55, "RPBE": 1.02}, {"member": "Kr", "note": "One k-point couples the damage to its periodic images, so each method's value includes +0.00 eV, by which a shifted 2×2 mesh changes r²SCAN's on the same structures. Its own record lists a doubt.", "r²SCAN": 3.84, "r²SCAN+rVV10": 4.14, "PBEsol": 3.79, "RPBE": 3.17}, {"member": "Xe", "note": "One k-point couples the damage to its periodic images, so each method's value includes +0.03 eV, by which a shifted 2×2 mesh changes r²SCAN's on the same structures.", "r²SCAN": 3.02, "r²SCAN+rVV10": 2.77, "PBEsol": 2.31, "RPBE": 3.65}], "agreement": {"margin": 0.3, "all methods": {"on_each_member's_sign": {"agree": 3, "disagree": 0}, "on_each_pair's_order": {"agree": 2, "disagree": 1}}, "r²SCAN+rVV10 against r²SCAN": {"on_each_member's_sign": {"agree": 3, "disagree": 0}, "on_each_pair's_order": {"agree": 3, "disagree": 0}, "mean_difference": 0.11, "mean_absolute_difference_as_percent_of_the_mean_size": 9.8, "mean_absolute_difference_in_changes_between_members_as_percent_of_their_mean_size": 25.1}, "PBEsol against r²SCAN": {"on_each_member's_sign": {"agree": 3, "disagree": 0}, "on_each_pair's_order": {"agree": 3, "disagree": 0}, "mean_difference": -0.287, "mean_absolute_difference_as_percent_of_the_mean_size": 10.1, "mean_absolute_difference_in_changes_between_members_as_percent_of_their_mean_size": 30.1}, "RPBE against r²SCAN": {"on_each_member's_sign": {"agree": 3, "disagree": 0}, "on_each_pair's_order": {"agree": 2, "disagree": 1}, "mean_difference": -0.223, "mean_absolute_difference_as_percent_of_the_mean_size": 22.7, "mean_absolute_difference_in_changes_between_members_as_percent_of_their_mean_size": 59.4}}}]}